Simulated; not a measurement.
{"material": "amorphous Al₄₃Si₃₉Y₁₈ oxide", "family": "silicate, aluminate and oxynitride glasses", "design": {"Al": 43, "Mg": 0, "Sr": 0, "La": 0, "Y": 18, "Sc": 0, "Ta": 0, "Ti": 0, "nitrogen": 0}, "nominal_atomic_percent": {"Al": 15.96, "Si": 14.47, "Y": 6.68, "O": 62.89}, "method": "One small cell of this glass, which a learned potential quenched from the melt. r²SCAN in the DFT code relaxed the atoms without spin, in a cell whose volume the potential had set, and HSE06 was run on the result. A gap lies between a cell's highest filled and lowest empty levels at Γ, so tail and defect states count. The formation energy is from the elements' crystals and O₂ and N₂ molecules, with no correction. The quench is many orders of magnitude faster than any real melt's, and the glass has no hydrogen or pores, so a deposited film may be denser or lighter. This composition may crystallise or unmix when it is really melted.", "check_against_measurements": "None of these values has been checked against measurements.", "atoms_in_the_cell": {"Al": 13, "O": 51, "Si": 12, "Y": 5}, "shows_crystalline_order": false, "formation_energy_ev_per_atom": -3.153, "r2scan_gap_ev": 4.797, "hse06_gap_ev": 5.871, "relaxation": {"converged": true, "steps": 6, "energy_change_ev": -0.092, "largest_force_left_ev_per_angstrom": 0.024}, "structure_from_the_learned_potential": {"cubic_cell_side_angstrom": 10.21, "positions_angstrom": {"Al": [[9.547, 7.131, 3.772], [3.952, 6.416, 0.459], [8.067, 9.992, 0.381], [7.583, 4.245, 2.982], [1.212, 9.509, 4.464], [5.295, 5.704, 4.857], [4.23, 8.82, 4.793], [8.316, 9.755, 4.908], [2.599, 6.72, 3.519], [7.618, 8.778, 7.932], [3.946, 1.934, 9.221], [0.376, 8.487, 9.28], [0.437, 3.551, 3.183]], "O": [[8.22, 5.609, 10.116], [1.045, 5.49, 6.044], [0.204, 3.963, 9.848], [7.234, 2.654, 6.678], [4.73, 9.263, 2.718], [5.846, 1.525, 2.378], [5.306, 7.451, 4.638], [3.409, 5.558, 4.655], [5.638, 5.865, 0.591], [8.893, 6.287, 5.167], [2.59, 8.358, 4.214], [9.933, 2.002, 2.98], [1.391, 0.004, 2.846], [2.586, 5.767, 9.903], [5.056, 2.526, 7.825], [2.913, 3.973, 6.798], [6.071, 9.458, 8.531], [9.226, 10.056, 1.615], [9.785, 8.786, 4.493], [6.326, 5.384, 3.448], [7.324, 2.933, 4.066], [2.484, 2.891, 9.514], [7.157, 9.629, 3.551], [9.178, 4.965, 7.538], [9.439, 3.648, 5.41], [9.283, 4.605, 2.729], [0.909, 6.504, 3.224], [3.363, 0.813, 7.901], [4.999, 0.36, 4.727], [8.866, 1.115, 5.285], [6.609, 4.356, 8.734], [8.549, 7.15, 2.359], [3.519, 6.938, 2.078], [0.943, 1.416, 0.705], [1.7, 3.58, 4.363], [1.576, 9.026, 8.169], [1.497, 3.846, 1.766], [3.854, 9.043, 6.52], [4.294, 0.308, 0.08], [7.632, 7.073, 7.987], [7.396, 9.455, 6.37], [4.991, 2.786, 0.182], [7.03, 3.716, 1.259], [1.663, 0.12, 5.889], [7.287, 1.32, 0.131], [8.896, 9.267, 9.137], [5.682, 4.781, 6.269], [4.268, 8.044, 10.047], [10.163, 6.769, 8.958], [1.037, 8.204, 0.656], [6.61, 8.978, 0.717]], "Si": [[2.328, 4.528, 5.445], [2.534, 9.841, 7.161], [9.63, 5.146, 5.977], [5.756, 0.206, 3.276], [8.71, 6.099, 8.612], [6.747, 4.858, 0.035], [1.282, 2.996, 0.394], [8.208, 2.549, 5.332], [5.303, 9.27, 9.95], [6.095, 3.676, 7.343], [0.192, 0.814, 2.049], [6.243, 2.206, 0.952]], "Y": [[2.815, 9.153, 1.392], [6.436, 7.473, 2.534], [5.47, 0.584, 6.843], [1.653, 4.783, 8.356], [0.164, 5.951, 1.118]]}}, "structure_relaxed_by_dft": {"cubic_cell_side_angstrom": 10.21, "positions_angstrom": {"Al": [[9.553, 7.126, 3.766], [3.959, 6.405, 0.445], [8.066, 10.008, 0.367], [7.583, 4.244, 2.998], [1.212, 9.516, 4.454], [5.295, 5.701, 4.866], [4.23, 8.825, 4.783], [8.325, 9.745, 4.917], [2.605, 6.709, 3.518], [7.607, 8.776, 7.931], [3.944, 1.949, 9.218], [0.371, 8.493, 9.295], [0.439, 3.56, 3.184]], "O": [[8.214, 5.592, 10.111], [1.044, 5.45, 6.061], [0.225, 3.976, 9.836], [7.221, 2.614, 6.672], [4.736, 9.261, 2.732], [5.859, 1.5, 2.36], [5.3, 7.445, 4.632], [3.401, 5.546, 4.656], [5.649, 5.852, 0.583], [8.903, 6.282, 5.16], [2.593, 8.362, 4.19], [9.91, 2.028, 2.956], [1.38, 0.024, 2.842], [2.583, 5.787, 9.88], [5.049, 2.519, 7.828], [2.953, 3.981, 6.8], [6.065, 9.464, 8.536], [9.235, 10.084, 1.59], [9.79, 8.78, 4.492], [6.324, 5.393, 3.448], [7.321, 2.932, 4.081], [2.494, 2.919, 9.514], [7.161, 9.62, 3.567], [9.169, 4.981, 7.537], [9.424, 3.647, 5.418], [9.279, 4.62, 2.74], [0.915, 6.505, 3.211], [3.353, 0.8, 7.918], [5.013, 0.357, 4.73], [8.874, 1.107, 5.292], [6.609, 4.345, 8.718], [8.527, 7.167, 2.374], [3.524, 6.919, 2.072], [0.972, 1.441, 0.715], [1.7, 3.558, 4.37], [1.566, 9.029, 8.177], [1.481, 3.887, 1.759], [3.844, 9.052, 6.514], [4.319, 0.327, 0.083], [7.627, 7.07, 7.992], [7.388, 9.434, 6.362], [4.981, 2.82, 0.197], [7.044, 3.698, 1.264], [1.652, 0.118, 5.889], [7.263, 1.326, 0.097], [8.888, 9.27, 9.131], [5.708, 4.765, 6.264], [4.275, 8.057, 10.08], [10.149, 6.77, 8.995], [1.045, 8.209, 0.664], [6.615, 8.991, 0.725]], "Si": [[2.336, 4.499, 5.452], [2.518, 9.841, 7.163], [9.627, 5.143, 5.981], [5.764, 0.199, 3.283], [8.708, 6.105, 8.615], [6.75, 4.825, 0.031], [1.294, 3.023, 0.391], [8.217, 2.539, 5.337], [5.312, 9.283, 9.963], [6.099, 3.646, 7.336], [0.19, 0.844, 2.042], [6.231, 2.203, 0.945]], "Y": [[2.82, 9.15, 1.403], [6.409, 7.477, 2.532], [5.437, 0.573, 6.854], [1.648, 4.784, 8.337], [0.183, 5.921, 1.103]]}}, "run_times": ["a learned potential's quench at 7 K/ps in LAMMPS, 4 melts to a run, 4 runs (396 to 399 atoms): 3,021 to 3,450 s each on 4 vCPUs (AMD EPYC, Intel Xeon).", "a learned potential's quench of 6 small cells in LAMMPS (81 atoms): 193 s on 4 vCPUs (AMD EPYC).", "r²SCAN relaxation, 6 runs (78 to 81 atoms): 30 to 88 s each on 16 vCPUs (Intel Xeon).", "r²SCAN single point, 6 runs (78 to 81 atoms): 8 to 12 s each on 16 vCPUs (AMD EPYC, Intel Xeon).", "HSE06 single point, 6 runs (78 to 81 atoms): 14 to 27 s each on 16 vCPUs (AMD EPYC, Intel Xeon)."]}